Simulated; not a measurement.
{"series": "Selective deposition: each precursor on a layer of Si(nBu)(OH)₃ [butyltrihydroxysilane] on methylated amorphous SiO₂ (a model of SiOCH), with 2.8 Si–CH₃ and 1.4 OH per nm²", "what_changes": "the precursor", "about": "These values are gathered from the members' own records, and the series may have further members that aren't given here. A pair of members is compared in the methods that have both. The methods disagree on it if two put it in opposite orders, each by more than any stated margin, and it's otherwise too close to tell if one is within that margin. Signs are counted likewise. A percentage is null where the mean size is within the margin. Agreement between methods doesn't show that they're right.", "quantities": [{"quantity": "the whole precursor's adsorption energy on the full layer, in eV", "methods_and_checks": ["Plane-wave PAW DFT on slabs in the DFT code. Learned potentials proposed the structures, r²SCAN+rVV10 converged them, and any other method is a single point on those. Energies have no zero-point terms. Each member has the fastest of its searched reactions, by transition-state theory at 250 °C and 10 Pa, so the sort can change along the series. A product can fall back until its by-product leaves, or until a further step uses it up, which is assumed to take a second. An H atom that splits off an arriving molecule on a metal is assumed not to return. The layer is one packing in a small periodic cell, on an ideal slab, and a missing molecule repeats in every cell. A real layer has a range of gaps, and boundaries and dirt, and can spread aside to make room. A co-reactant can also change it, as by hydrolysing a silane's remaining ligands. So these numbers don't say whether a real film grows. No barrier in a layer has been checked against a measurement. Forty cases on layers were searched again, from another seed and with twice the effort. In r²SCAN+rVV10, 76 bound states moved by 0.06 eV on average (5% of the binding), and three were lower by 0.2 to 0.9 eV. 126 reactions' tops moved by 0.15 eV (13% of their mean distance from the gas's level): 12 were lower by 0.2 to 1.3 eV, and 14 higher by 0.2 to 1.0. So the fastest rate at 250 °C moved over a hundredfold on 17 of 75 faces. Both searches share their potentials and their rules for sites, and can miss the same path. These are calculated steps on ideal slabs, and no forecast of whether or where a film grows, even where the methods agree. A rule that we built on such steps called 22 of 50 published cases of selective deposition rightly (44%), where always saying “no selectivity” gets 25."], "members": [{"member": "Ru(EtCp)₂ [bis(ethylcyclopentadienyl)ruthenium]", "r²SCAN+rVV10": -0.79, "rev-vdW-DF2": -0.77, "optB88-vdW": -1.09, "HSE06-D3(BJ)": -0.82, "ωB97M-V": -0.91}, {"member": "Ru(tmm)(CO)₃ [tricarbonyl(trimethylenemethane)ruthenium]", "r²SCAN+rVV10": -0.62, "rev-vdW-DF2": -0.55, "optB88-vdW": -0.82, "HSE06-D3(BJ)": -0.59, "ωB97M-V": -0.68}, {"member": "RuO₄ [ruthenium tetroxide]", "r²SCAN+rVV10": -0.52, "rev-vdW-DF2": -0.42, "optB88-vdW": -0.6, "HSE06-D3(BJ)": -0.5, "ωB97M-V": -0.51}], "agreement": {"margin": 0.1, "all methods": {"on_each_member's_sign": {"agree": 3, "disagree": 0}, "on_each_pair's_order": {"agree": 2, "disagree": 0, "too_close_to_tell": 1}}, "rev-vdW-DF2 against r²SCAN+rVV10": {"on_each_member's_sign": {"agree": 3, "disagree": 0}, "on_each_pair's_order": {"agree": 2, "disagree": 0, "too_close_to_tell": 1}, "mean_difference": 0.0633, "mean_absolute_difference_as_percent_of_the_mean_size": 9.8, "mean_absolute_difference_in_changes_between_members_as_percent_of_their_mean_size": 29.6}, "optB88-vdW against r²SCAN+rVV10": {"on_each_member's_sign": {"agree": 3, "disagree": 0}, "on_each_pair's_order": {"agree": 2, "disagree": 0, "too_close_to_tell": 1}, "mean_difference": -0.193, "mean_absolute_difference_as_percent_of_the_mean_size": 30.1, "mean_absolute_difference_in_changes_between_members_as_percent_of_their_mean_size": 81.5}, "HSE06-D3(BJ) against r²SCAN+rVV10": {"on_each_member's_sign": {"agree": 3, "disagree": 0}, "on_each_pair's_order": {"agree": 2, "disagree": 0, "too_close_to_tell": 1}, "mean_difference": 0.00667, "mean_absolute_difference_as_percent_of_the_mean_size": 4.1, "mean_absolute_difference_in_changes_between_members_as_percent_of_their_mean_size": 22.2}, "ωB97M-V against r²SCAN+rVV10": {"on_each_member's_sign": {"agree": 3, "disagree": 0}, "on_each_pair's_order": {"agree": 2, "disagree": 0, "too_close_to_tell": 1}, "mean_difference": -0.0567, "mean_absolute_difference_as_percent_of_the_mean_size": 9.8, "mean_absolute_difference_in_changes_between_members_as_percent_of_their_mean_size": 48.1}}}, {"quantity": "the energy of the fastest reaction's top on the full layer, from the reactants, in eV", "methods_and_checks": ["Plane-wave PAW DFT on slabs in the DFT code. Learned potentials proposed the structures, r²SCAN+rVV10 converged them, and any other method is a single point on those. Energies have no zero-point terms. Each member has the fastest of its searched reactions, by transition-state theory at 250 °C and 10 Pa, so the sort can change along the series. A product can fall back until its by-product leaves, or until a further step uses it up, which is assumed to take a second. An H atom that splits off an arriving molecule on a metal is assumed not to return. The layer is one packing in a small periodic cell, on an ideal slab, and a missing molecule repeats in every cell. A real layer has a range of gaps, and boundaries and dirt, and can spread aside to make room. A co-reactant can also change it, as by hydrolysing a silane's remaining ligands. So these numbers don't say whether a real film grows. No barrier in a layer has been checked against a measurement. Forty cases on layers were searched again, from another seed and with twice the effort. In r²SCAN+rVV10, 76 bound states moved by 0.06 eV on average (5% of the binding), and three were lower by 0.2 to 0.9 eV. 126 reactions' tops moved by 0.15 eV (13% of their mean distance from the gas's level): 12 were lower by 0.2 to 1.3 eV, and 14 higher by 0.2 to 1.0. So the fastest rate at 250 °C moved over a hundredfold on 17 of 75 faces. Both searches share their potentials and their rules for sites, and can miss the same path. These are calculated steps on ideal slabs, and no forecast of whether or where a film grows, even where the methods agree. A rule that we built on such steps called 22 of 50 published cases of selective deposition rightly (44%), where always saying “no selectivity” gets 25."], "members": [{"member": "Ru(EtCp)₂ [bis(ethylcyclopentadienyl)ruthenium]", "note": "[C₄H₁₀O₃Si]H* + Ru(EtCp)₂ → [C₄H₁₀O₃Si]Ru(EtCp)* + EtCpH, where the inhibitor's group is in square brackets.", "r²SCAN+rVV10": 1.61, "rev-vdW-DF2": 1.67, "optB88-vdW": 1.27, "HSE06-D3(BJ)": 1.87, "ωB97M-V": 1.83}, {"member": "Ru(tmm)(CO)₃ [tricarbonyl(trimethylenemethane)ruthenium]", "note": "[C₄H₁₁O₃Si]* + Ru(tmm)(CO)₃ → [C₄H₁₁O₃Si]Ru(tmm)(CO)₂* + CO, where the inhibitor's group is in square brackets.", "r²SCAN+rVV10": 1.29, "rev-vdW-DF2": 1.34, "optB88-vdW": 1.02, "HSE06-D3(BJ)": 1.35, "ωB97M-V": 1.12}, {"member": "RuO₄ [ruthenium tetroxide]", "note": "[C₄H₁₀O₃Si]H* + RuO₄ → [C₄H₁₀O₃Si]ORuO₂(OH)*, where the inhibitor's group is in square brackets.", "r²SCAN+rVV10": 0.51, "rev-vdW-DF2": 0.56, "optB88-vdW": 0.44, "HSE06-D3(BJ)": 0.47, "ωB97M-V": 0.64}], "agreement": {"margin": 0.1, "all methods": {"on_each_member's_sign": {"agree": 3, "disagree": 0}, "on_each_pair's_order": {"agree": 3, "disagree": 0}}, "rev-vdW-DF2 against r²SCAN+rVV10": {"on_each_member's_sign": {"agree": 3, "disagree": 0}, "on_each_pair's_order": {"agree": 3, "disagree": 0}, "mean_difference": 0.0533, "mean_absolute_difference_as_percent_of_the_mean_size": 4.7, "mean_absolute_difference_in_changes_between_members_as_percent_of_their_mean_size": 0.9}, "optB88-vdW against r²SCAN+rVV10": {"on_each_member's_sign": {"agree": 3, "disagree": 0}, "on_each_pair's_order": {"agree": 3, "disagree": 0}, "mean_difference": -0.227, "mean_absolute_difference_as_percent_of_the_mean_size": 19.9, "mean_absolute_difference_in_changes_between_members_as_percent_of_their_mean_size": 24.5}, "HSE06-D3(BJ) against r²SCAN+rVV10": {"on_each_member's_sign": {"agree": 3, "disagree": 0}, "on_each_pair's_order": {"agree": 3, "disagree": 0}, "mean_difference": 0.0933, "mean_absolute_difference_as_percent_of_the_mean_size": 10.6, "mean_absolute_difference_in_changes_between_members_as_percent_of_their_mean_size": 27.3}, "ωB97M-V against r²SCAN+rVV10": {"on_each_member's_sign": {"agree": 3, "disagree": 0}, "on_each_pair's_order": {"agree": 3, "disagree": 0}, "mean_difference": 0.06, "mean_absolute_difference_as_percent_of_the_mean_size": 15.2, "mean_absolute_difference_in_changes_between_members_as_percent_of_their_mean_size": 35.5}}}, {"quantity": "the whole precursor's adsorption energy on the layer with one molecule missing, in eV", "methods_and_checks": ["Plane-wave PAW DFT on slabs in the DFT code. Learned potentials proposed the structures, r²SCAN+rVV10 converged them, and any other method is a single point on those. Energies have no zero-point terms. Each member has the fastest of its searched reactions, by transition-state theory at 250 °C and 10 Pa, so the sort can change along the series. A product can fall back until its by-product leaves, or until a further step uses it up, which is assumed to take a second. An H atom that splits off an arriving molecule on a metal is assumed not to return. The layer is one packing in a small periodic cell, on an ideal slab, and a missing molecule repeats in every cell. A real layer has a range of gaps, and boundaries and dirt, and can spread aside to make room. A co-reactant can also change it, as by hydrolysing a silane's remaining ligands. So these numbers don't say whether a real film grows. No barrier in a layer has been checked against a measurement. Forty cases on layers were searched again, from another seed and with twice the effort. In r²SCAN+rVV10, 76 bound states moved by 0.06 eV on average (5% of the binding), and three were lower by 0.2 to 0.9 eV. 126 reactions' tops moved by 0.15 eV (13% of their mean distance from the gas's level): 12 were lower by 0.2 to 1.3 eV, and 14 higher by 0.2 to 1.0. So the fastest rate at 250 °C moved over a hundredfold on 17 of 75 faces. Both searches share their potentials and their rules for sites, and can miss the same path. These are calculated steps on ideal slabs, and no forecast of whether or where a film grows, even where the methods agree. A rule that we built on such steps called 22 of 50 published cases of selective deposition rightly (44%), where always saying “no selectivity” gets 25."], "members": [{"member": "Ru(EtCp)₂ [bis(ethylcyclopentadienyl)ruthenium]", "r²SCAN+rVV10": -0.9, "rev-vdW-DF2": -0.81, "optB88-vdW": -1.19, "HSE06-D3(BJ)": -0.96, "ωB97M-V": -1.03}, {"member": "Ru(tmm)(CO)₃ [tricarbonyl(trimethylenemethane)ruthenium]", "r²SCAN+rVV10": -0.82, "rev-vdW-DF2": -0.67, "optB88-vdW": -1.0, "HSE06-D3(BJ)": -0.81, "ωB97M-V": -0.85}, {"member": "RuO₄ [ruthenium tetroxide]", "r²SCAN+rVV10": -0.83, "rev-vdW-DF2": -0.63, "optB88-vdW": -0.84, "HSE06-D3(BJ)": -0.82}], "agreement": {"margin": 0.1, "all methods": {"on_each_member's_sign": {"agree": 3, "disagree": 0}, "on_each_pair's_order": {"agree": 0, "disagree": 0, "too_close_to_tell": 3}}, "rev-vdW-DF2 against r²SCAN+rVV10": {"on_each_member's_sign": {"agree": 3, "disagree": 0}, "on_each_pair's_order": {"agree": 0, "disagree": 0, "too_close_to_tell": 3}, "mean_difference": 0.147, "mean_absolute_difference_as_percent_of_the_mean_size": 17.3, "mean_absolute_difference_in_changes_between_members_as_percent_of_their_mean_size": null}, "optB88-vdW against r²SCAN+rVV10": {"on_each_member's_sign": {"agree": 3, "disagree": 0}, "on_each_pair's_order": {"agree": 0, "disagree": 0, "too_close_to_tell": 3}, "mean_difference": -0.16, "mean_absolute_difference_as_percent_of_the_mean_size": 18.8, "mean_absolute_difference_in_changes_between_members_as_percent_of_their_mean_size": null}, "HSE06-D3(BJ) against r²SCAN+rVV10": {"on_each_member's_sign": {"agree": 3, "disagree": 0}, "on_each_pair's_order": {"agree": 0, "disagree": 0, "too_close_to_tell": 3}, "mean_difference": -0.0133, "mean_absolute_difference_as_percent_of_the_mean_size": 3.1, "mean_absolute_difference_in_changes_between_members_as_percent_of_their_mean_size": null}, "ωB97M-V against r²SCAN+rVV10": {"on_each_member's_sign": {"agree": 2, "disagree": 0}, "on_each_pair's_order": {"agree": 0, "disagree": 0, "too_close_to_tell": 1}, "mean_difference": -0.08, "mean_absolute_difference_as_percent_of_the_mean_size": 9.3, "mean_absolute_difference_in_changes_between_members_as_percent_of_their_mean_size": null}}}, {"quantity": "the energy of the fastest reaction's top on the layer with one molecule missing, from the reactants, in eV", "methods_and_checks": ["Plane-wave PAW DFT on slabs in the DFT code. Learned potentials proposed the structures, r²SCAN+rVV10 converged them, and any other method is a single point on those. Energies have no zero-point terms. Each member has the fastest of its searched reactions, by transition-state theory at 250 °C and 10 Pa, so the sort can change along the series. A product can fall back until its by-product leaves, or until a further step uses it up, which is assumed to take a second. An H atom that splits off an arriving molecule on a metal is assumed not to return. The layer is one packing in a small periodic cell, on an ideal slab, and a missing molecule repeats in every cell. A real layer has a range of gaps, and boundaries and dirt, and can spread aside to make room. A co-reactant can also change it, as by hydrolysing a silane's remaining ligands. So these numbers don't say whether a real film grows. No barrier in a layer has been checked against a measurement. Forty cases on layers were searched again, from another seed and with twice the effort. In r²SCAN+rVV10, 76 bound states moved by 0.06 eV on average (5% of the binding), and three were lower by 0.2 to 0.9 eV. 126 reactions' tops moved by 0.15 eV (13% of their mean distance from the gas's level): 12 were lower by 0.2 to 1.3 eV, and 14 higher by 0.2 to 1.0. So the fastest rate at 250 °C moved over a hundredfold on 17 of 75 faces. Both searches share their potentials and their rules for sites, and can miss the same path. These are calculated steps on ideal slabs, and no forecast of whether or where a film grows, even where the methods agree. A rule that we built on such steps called 22 of 50 published cases of selective deposition rightly (44%), where always saying “no selectivity” gets 25."], "members": [{"member": "Ru(EtCp)₂ [bis(ethylcyclopentadienyl)ruthenium]", "note": "[C₄H₁₀O₃Si]H* + Ru(EtCp)₂ → [C₄H₁₀O₃Si]Ru(EtCp)* + EtCpH, where the inhibitor's group is in square brackets.", "r²SCAN+rVV10": 0.89, "rev-vdW-DF2": 1.02, "optB88-vdW": 0.47, "HSE06-D3(BJ)": 1.18, "ωB97M-V": 1.04}, {"member": "Ru(tmm)(CO)₃ [tricarbonyl(trimethylenemethane)ruthenium]", "note": "O–H* + Ru(tmm)(CO)₃ → O–Ru(CO)₃(tmm·H)*.", "r²SCAN+rVV10": 0.97, "rev-vdW-DF2": 1.08, "optB88-vdW": 0.73, "HSE06-D3(BJ)": 1.11, "ωB97M-V": 1.09}, {"member": "RuO₄ [ruthenium tetroxide]", "note": "C–H* + RuO₄ → C–(RuO₄·H)*.", "r²SCAN+rVV10": 0.46, "rev-vdW-DF2": 0.63, "optB88-vdW": 0.5, "HSE06-D3(BJ)": 0.49}], "agreement": {"margin": 0.1, "all methods": {"on_each_member's_sign": {"agree": 3, "disagree": 0}, "on_each_pair's_order": {"agree": 1, "disagree": 0, "too_close_to_tell": 2}}, "rev-vdW-DF2 against r²SCAN+rVV10": {"on_each_member's_sign": {"agree": 3, "disagree": 0}, "on_each_pair's_order": {"agree": 2, "disagree": 0, "too_close_to_tell": 1}, "mean_difference": 0.137, "mean_absolute_difference_as_percent_of_the_mean_size": 17.7, "mean_absolute_difference_in_changes_between_members_as_percent_of_their_mean_size": 11.8}, "optB88-vdW against r²SCAN+rVV10": {"on_each_member's_sign": {"agree": 3, "disagree": 0}, "on_each_pair's_order": {"agree": 1, "disagree": 0, "too_close_to_tell": 2}, "mean_difference": -0.207, "mean_absolute_difference_as_percent_of_the_mean_size": 30.2, "mean_absolute_difference_in_changes_between_members_as_percent_of_their_mean_size": 90.2}, "HSE06-D3(BJ) against r²SCAN+rVV10": {"on_each_member's_sign": {"agree": 3, "disagree": 0}, "on_each_pair's_order": {"agree": 2, "disagree": 0, "too_close_to_tell": 1}, "mean_difference": 0.153, "mean_absolute_difference_as_percent_of_the_mean_size": 19.8, "mean_absolute_difference_in_changes_between_members_as_percent_of_their_mean_size": 51.0}, "ωB97M-V against r²SCAN+rVV10": {"on_each_member's_sign": {"agree": 2, "disagree": 0}, "on_each_pair's_order": {"agree": 0, "disagree": 0, "too_close_to_tell": 1}, "mean_difference": 0.135, "mean_absolute_difference_as_percent_of_the_mean_size": 14.5, "mean_absolute_difference_in_changes_between_members_as_percent_of_their_mean_size": null}}}]}